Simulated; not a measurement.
{"formula": "YBiO3", "space_group": "C2/c", "property": "orbital make-up of the electronic states", "method": {"name": "r²SCAN, with Löwdin's projections of the states", "program": "our DFT code", "known_error": "In our tests on 61 crystals, our DFT code and VASP agreed within 0.05 eV on a centre and 1 point on a share nine times in ten, but another choice of orbitals often changes a share by 10 to 60% of itself, and typically moves a centre by 0.1 eV, or by 0.3 for an early metal's d and 0.7 for a metal's p."}, "notes": ["Our DFT code projects the states on free atoms' orbitals, made orthogonal by Löwdin's method, and our own script averages over energy, so counts and shares are approximate.", "A shell's centre is the mean energy of the middle 80% of its filled states, over all its element's atoms, and its marks are the means around their 10% and 90% points. Its count includes its share of the bonds, so a formally empty shell has one too.", "What a shell has below the lowest energy that is counted, as in the 2s bands of N, O and F, is left out, so its count can be short.", "Energies are from the valence-band top, and states are counted down to −12 eV, or −17 for Bi 6s. A shell may have gaps between its marks, so its centre is a mean and needn't be a level. Weight in a distant band can pull a mark far out, and the centre too.", "The shares of the highest filled and the lowest empty state are means over any states that are degenerate with them. Those within 0.3 eV can differ, since a flatter band nearby can outweigh that state.", "The rest of the states lies in shells that aren't named, such as most elements' outer s, or in no orbital, as between the atoms. Most metals' empty p shells aren't projected on, so their neighbours' counts and shares take in part of that weight.", "The d shell of Y is wide enough to take in part of the neighbours' states, so its weight in the filled states can be too high.", "These states are calculated without spin–orbit coupling, which would split Bi 6p.", "The remaining notes are on the crystal's structure and ground state.", "With spin–orbit coupling a gap in r²SCAN is usually too narrow, so it needn't be nearer the real one than the gap without."], "caution": "The crystal's structure or ground state is in some doubt; see the notes after the results.", "structure": {"cell": {"a": 10.43, "b": 6.217, "c": 10.649, "beta": 108.51}, "sites": [["Y", "4c", 0.25, 0.25, 0], ["Y", "4e", 0, 0.2505, 0.25], ["Bi", "8f", 0.1363, 0.1623, 0.6357], ["O", "8f", 0.0765, 0.1672, 0.0787], ["O", "8f", 0.1492, 0.0371, 0.8253], ["O", "8f", 0.1709, 0.4577, 0.367]], "relaxed_in": "r²SCAN", "starting_structure": "a guess, made by putting other elements into another crystal's structure, and relaxing or resizing it with learned potentials"}, "values": {"filled_shells": {"Y 4d": {"electrons_per_atom": 1.2, "centre_eV": -2.41, "lower_mark_eV": -4.8, "upper_mark_eV": -0.9}, "Bi 6s": {"electrons_per_atom": 1.7, "centre_eV": -7.85, "lower_mark_eV": -9.0, "upper_mark_eV": -0.8}, "Bi 6p": {"electrons_per_atom": 1.4, "centre_eV": -2.81, "lower_mark_eV": -3.8, "upper_mark_eV": -0.9}, "O 2p": {"electrons_per_atom": 5.0, "centre_eV": -1.71, "lower_mark_eV": -3.5, "upper_mark_eV": -0.4}}, "shares_within_0.3_eV_of_the_valence_band_top_percent": {"O 2p": 81, "Bi 6s": 9, "Bi 6p": 5, "Y 4d": 2, "the rest": 2}, "shares_within_0.3_eV_of_the_conduction_band_bottom_percent": {"Bi 6p": 50, "O 2p": 15, "Y 4d": 13, "Bi 6s": 2, "the rest": 20}, "shares_of_the_highest_filled_state_percent": {"O 2p": 79, "Bi 6s": 11, "Bi 6p": 7, "Y 4d": 1, "the rest": 2}, "shares_of_the_lowest_empty_state_percent": {"Bi 6p": 52, "O 2p": 16, "Y 4d": 10, "the rest": 22}}, "ground_state": {"method": "r²SCAN", "program": "our DFT code", "energy_above_hull_meV_per_atom": 51, "magnetic_order": "none"}, "notes_on_the_results": {"notes": ["The remaining notes are on the crystal's structure and ground state.", "Only estimates put some other structures of this formula higher, so one may still be lower. They rest on stored DFT results in our DFT code's r²SCAN+D4, shifted by a fit to the scale of our DFT code's r²SCAN. Only the shift depends on structures that a learned potential relaxed.", "Without spin–orbit coupling, a wide gap in r²SCAN of an oxide of Bi is typically within about 10% of the measured edge of absorption."]}, "run_times": {"this_property": ["Our DFT code, r²SCAN single point with density of states (20 atoms, 75 k-points, 726-point k-mesh for the density of states): 45 s on 16 vCPUs (AMD EPYC)."]}}